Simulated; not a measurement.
{"film": "amorphous In–Sn oxide (In:Sn = 5:1)", "defect": "an oxygen vacancy", "series": "Oxygen vacancies in amorphous In–Sn oxide (In:Sn = 5:1), from site to site", "method": "Plane-wave PAW DFT in our DFT code, at the one k-point (¼, ¼, ¼) and at the film's own fixed lattice. r²SCAN found the structures, with the middle of a smooth cutoff at 330 eV in the searches and then at 540 eV. HSE06, DD-PBE0 and HISS are single points at those structures, at 510 eV. DD-PBE0 has 1/ε∞ = 0.242 of exact exchange, by the film's calculated ε∞, and HISS is a double range-separated hybrid. An even number of electrons was relaxed without spin, and then tested for a lower magnetic state in r²SCAN, but in the hybrids only at saddles with a narrow gap. \"HSE06, relaxed\" is no single point, but has each structure converged again in HSE06. At each charge DFT relaxed starting structures about the site, and for a full shell that stayed there a learned potential proposed more. The lowest form at the site was taken, which needn't be the lowest in the cell. Where hops were searched, it then settled, step by step, into any lower minimum that it reaches with its electrons kept, either over less than 0.2 eV or, if that minimum is no hop away, by a way no higher than its lowest hop. Values are for the settled form unless they say otherwise. A vacancy lies at that O site of the perfect film which is left over when all O are matched to those by the least movement, so it can move while trapped electrons stay on some of the same metals. An ionised one often settles at another site, and its main level then includes that move. Annealing, which wasn't done, would let an ionised one find lower sites and the glass close up further about it, and so raise its levels. Where no other start held two electrons, some moved metals or an O by 1 to 3 Å to make room for them, and how fast such a form arises is unknown. A hop moves an O or H by over 1.5 Å to another site, or changes what an H is bonded to. It keeps any trapped electrons at every minimum and saddle on its way, and in r²SCAN has a barrier back of at least 0.15 eV. Its barrier is r²SCAN's highest saddle over the start, with no zero-point energy or correction for images. Where it has several, those within 0.1 eV of that one were tested too, and some lower ones, as where its prefactor is large. Its rate adds the waiting time over any of them that lengthens the wait by a quarter or more in some method. An untested one may still be the slowest. A rate is along that one way, and counts no time in any minimum but the start. A hop's end may fall further. A single hop may be undone, so these aren't the activation energies of diffusion. Climbing-image nudged elastic bands (NEBs) ran towards the likeliest neighbouring minima. A saddle was sought at each hump, and any that converged was relaxed down both sides, until saddles, or NEBs with no hump, joined the two ends, or a few rounds had run. The lowest hops found are given, with each sort of end in turn. Rates are from harmonic transition-state theory with quantum modes and no thermal expansion, times Skodje and Truhlar's tunnelling factor for a parabolic barrier. A prefactor is one saddle's rate divided by exp(−barrier/kT), so it includes the zero-point energy, which the barrier leaves out. Every method's rate has r²SCAN's prefactor, in which any other mode within 15 cm⁻¹ of zero counts as 15. The modes are the whole cell's, at the lower cutoff. Structures and charges are r²SCAN's. A metal counts as bonded to O and to H within 2.65 and 2.45 Å for In and 2.6 and 2.35 Å for Sn. A bond to O is broken or made if it passes that by 0.15 Å on both sides. Coordinates are in Å from the O, the vacant site, the H or the middle of two H.", "film's_making": "The film is modelled by 6 cubic and periodic cells of 155 atoms, with no surface and no hydrogen of their own. They're fully oxidised (In at +3, Sn at +4), so no cation dopes them, and they have no carriers. A learned potential cooled each from a melt, at 30 K/ps from 1,900 to 700 K, at no pressure. Its cations began mixed at random, and cells so small can't show whether they would separate. 3 more of this film's cells were dropped for beginning to crystallise. r²SCAN relaxed the cells to zero pressure, though a cube keeps a shear stress, mostly of 1 to 2 GPa, and aged them: it put a vacancy (neutral, and +2) or a proton at each O, or a hydride beside each metal atom, relaxed, undid that and relaxed again, and kept forms that were over 0.04 eV lower with no O–O or metal–metal bond. A wider search can still find lower ones. A sputtered or ALD film isn't made so, and its structure may differ.", "known_errors": "A random sample of defects was repeated, across some tens of amorphous oxides of In or Sn with various other cations. At the same structures, 55 r²SCAN barriers differed in VASP by 0.04 eV (root mean square; 5% of their mean). Against the RPA at the same structures, 227 barriers differed by 14% of their mean in r²SCAN, 8% in HSE06, 7% in DD-PBE0 and 18% in HISS (root mean squares). On average r²SCAN's were 7% lower, and HISS's 7% higher. The following tests are of the same methods in amorphous In–Ga–Zn oxides, and not in this film. At 34 sites r²SCAN's search was repeated with twice the effort and another seed. Of their 50 lowest barriers, 37 stayed within 0.05 eV. The rest moved by a median of 24%, and three several-fold, mostly as the defect began in another form. At the full cutoff and with opposite finite differences, 12 hops' r²SCAN prefactors moved by 0.08 of a decade (root mean square; 20%), but the harmonic approximation itself wasn't tested. Converged again in cells eight times as large, in r²SCAN at the lower cutoff, 61 barriers moved by 0.10 eV (root mean square; 12% of their mean), and most where the defect rearranges the film widely. Nine more had saddles whose filled level lay over r²SCAN's conduction edge or within 0.3 eV of it, and at least four of those ionised. Even with their electrons kept at the defect, the nine fell by 25% on average (17% in HSE06 at those structures), and two by over 75%. ", "lab_check": "Nothing that this method gives for defects in this film has been checked against measurements. Against six measured amorphous oxides with Sn or Mg, HSE06's gaps were on average 31% too narrow, and HISS's and DD-PBE0's 12 and 15% off (root mean squares). What follows is of the same method in oxides of In, Ga and Zn alone. We found no measured barrier or rate that is known to be this defect's, so these values are unchecked. Models of films' anneals and transistors' drift that were built on like calculations have missed their tests against measurements.", "cell": {"atoms": "In50 Sn10 O95", "side_Å": 12.59, "film's_density_g/cm³": 6.92}, "site": "cell 2, site 95 (In2Sn), an O that was chosen at random, apart from its cell's others", "charges": [{"charge": "+2", "start": {"vacant_O_site_in_the_perfect_film": {"its_metals_(and_how_many_O_each_has)": "Sn at 1.99 Å (5 O), In at 2.10 Å (6 O), In at 2.43 Å (5 O)", "Bader_charge_e": -1.28, "electron's_potential_energy_over_the_mean_at_O_eV": 0.3}}, "search": "12 relaxations at neighbouring places, 25 NEBs and 22 saddles", "hops": [{"hop": "the vacancy moves", "saddles_on_the_way": 1, "film's_change": {"furthest_move": "O by 1.72 Å", "move_over_0.5_Å": "6 O, 6 In and 1 Sn", "bonds_broken": "11 In–O", "bonds_made": "6 In–O and 1 Sn–O"}, "saddle": {"its_unstable_mode_moves_most": "O", "moving_O's_metals": "In at 2.13 Å (5 O), In at 2.17 Å (6 O), In at 2.65 Å (6 O)", "atoms_within_3.5_Å_of_the_moving_O_xyz": "O 0.00 0.00 0.00; In -0.01 1.52 1.50; In -1.59 -0.67 -1.31; In 1.76 1.57 -1.21; Sn -0.37 -2.49 1.29; O 0.53 2.80 -0.14; O -1.97 -2.08 0.27; O 1.15 -1.66 2.25; O -2.47 1.23 -1.37; O 3.05 0.43 0.26; O -0.25 -2.18 -2.29; O 2.37 -0.09 -2.36; In -1.23 2.79 -1.47; O 1.41 1.00 3.02", "imaginary_wavenumber_cm⁻¹": 142}, "end": {"metals_about_the_emptied_site": "In4"}, "end_over_the_start_eV": {"r²SCAN": -0.01, "HSE06": -0.07, "DD-PBE0": -0.06, "HISS": -0.1, "HSE06, relaxed": -0.06}, "barrier_eV": {"r²SCAN": 0.97, "HSE06": 0.98, "DD-PBE0": 0.99, "HISS": 1.06, "HSE06, relaxed": 0.99}, "barrier's_range_across_methods": {"eV": 0.1, "percent_of_their_mean": 10}, "zero-point_change_eV": -0.02, "rates": {"100 °C": {"prefactor_THz": 25.0, "log10_of_the_rate_per_second": {"r²SCAN": 0.3, "HSE06": 0.1, "DD-PBE0": 0.1, "HISS": -0.9, "HSE06, relaxed": 0.0}, "range_in_decades": 1.3}, "250 °C": {"prefactor_THz": 25.0, "log10_of_the_rate_per_second": {"r²SCAN": 4.1, "HSE06": 3.9, "DD-PBE0": 3.9, "HISS": 3.2, "HSE06, relaxed": 3.8}, "range_in_decades": 0.9}, "400 °C": {"prefactor_THz": 25.0, "log10_of_the_rate_per_second": {"r²SCAN": 6.2, "HSE06": 6.0, "DD-PBE0": 6.0, "HISS": 5.4, "HSE06, relaxed": 6.0}, "range_in_decades": 0.7}}}, {"hop": "the vacancy moves", "saddles_on_the_way": 2, "film's_change": {"furthest_move": "O by 2.13 Å", "move_over_0.5_Å": "12 O and 6 In", "bonds_broken": "11 In–O", "bonds_made": "10 In–O and 1 Sn–O"}, "saddle": {"its_unstable_mode_moves_most": "O", "moving_O's_metals": "In at 2.06 Å (6 O), In at 2.10 Å (5 O), In at 2.38 Å (5 O)", "atoms_within_3.5_Å_of_the_moving_O_xyz": "O 0.00 0.00 0.00; In 1.10 0.93 1.46; In -0.07 0.55 -2.02; In 0.13 -2.25 0.76; O -1.99 -1.67 0.54; Sn -2.13 0.00 1.59; O 1.17 -1.14 2.23; O -0.72 0.80 2.72; O -0.13 -1.52 -2.50; O -2.20 0.60 -2.08; In -2.07 -1.76 -1.77; O 1.15 3.05 0.49; O 0.53 2.57 -2.10; O 3.15 1.05 0.82", "imaginary_wavenumber_cm⁻¹": 104}, "end": {"metals_about_the_emptied_site": "In4"}, "end_over_the_start_eV": {"r²SCAN": 0.95, "HSE06": 1.05, "DD-PBE0": 1.05, "HISS": 1.27, "HSE06, relaxed": 1.04}, "barrier_eV": {"r²SCAN": 1.37, "HSE06": 1.5, "DD-PBE0": 1.5, "HISS": 1.76, "HSE06, relaxed": 1.48}, "barrier's_range_across_methods": {"eV": 0.4, "percent_of_their_mean": 26}, "zero-point_change_eV": -0.05, "rates": {"100 °C": {"prefactor_THz": 440.0, "log10_of_the_rate_per_second": {"r²SCAN": -3.8, "HSE06": -5.6, "DD-PBE0": -5.6, "HISS": -9.2, "HSE06, relaxed": -5.4}, "range_in_decades": 5.4}, "250 °C": {"prefactor_THz": 380.0, "log10_of_the_rate_per_second": {"r²SCAN": 1.4, "HSE06": 0.1, "DD-PBE0": 0.1, "HISS": -2.4, "HSE06, relaxed": 0.3}, "range_in_decades": 3.8}, "400 °C": {"prefactor_THz": 350.0, "log10_of_the_rate_per_second": {"r²SCAN": 4.3, "HSE06": 3.3, "DD-PBE0": 3.3, "HISS": 1.3, "HSE06, relaxed": 3.5}, "range_in_decades": 3.0}}}, {"hop": "the vacancy moves", "saddles_on_the_way": 2, "film's_change": {"furthest_move": "O by 2.09 Å", "move_over_0.5_Å": "14 O, 5 In and 1 Sn", "bonds_broken": "10 In–O and 1 Sn–O", "bonds_made": "11 In–O and 3 Sn–O"}, "saddle": {"its_unstable_mode_moves_most": "O", "moving_O's_metals": "Sn at 1.94 Å (4 O), In at 2.12 Å (6 O), In at 2.57 Å (5 O)", "atoms_within_3.5_Å_of_the_moving_O_xyz": "O 0.00 0.00 0.00; Sn -0.05 0.26 -1.92; In -1.39 0.57 1.50; In 2.05 -1.29 0.84; O 0.75 -2.60 0.09; O 0.02 2.19 1.76; O -1.34 -1.46 2.01; O 1.20 1.71 -2.06; Sn 1.85 2.17 1.08; O 2.44 0.39 2.00; In -1.31 -2.87 0.56; O 3.00 -0.91 -1.09; O 0.51 -1.29 -3.03; O -2.49 2.21 0.60; O -1.65 1.08 -2.77", "imaginary_wavenumber_cm⁻¹": 86}, "end": {"metals_about_the_emptied_site": "In2Sn"}, "end_over_the_start_eV": {"r²SCAN": 1.13, "HSE06": 1.56, "DD-PBE0": 1.54, "HISS": 2.06}, "barrier_eV": {"r²SCAN": 1.63, "HSE06": 1.74, "DD-PBE0": 1.74, "HISS": 1.95, "HSE06, relaxed": 1.7}, "barrier's_range_across_methods": {"eV": 0.32, "percent_of_their_mean": 18}, "zero-point_change_eV": -0.04, "rates": {"100 °C": {"prefactor_THz": 300.0, "log10_of_the_rate_per_second": {"r²SCAN": -7.5, "HSE06": -9.0, "DD-PBE0": -9.0, "HISS": -11.8, "HSE06, relaxed": -8.5}, "range_in_decades": 4.3}, "250 °C": {"prefactor_THz": 280.0, "log10_of_the_rate_per_second": {"r²SCAN": -1.2, "HSE06": -2.3, "DD-PBE0": -2.3, "HISS": -4.3, "HSE06, relaxed": -2.0}, "range_in_decades": 3.1}, "400 °C": {"prefactor_THz": 270.0, "log10_of_the_rate_per_second": {"r²SCAN": 2.2, "HSE06": 1.4, "DD-PBE0": 1.4, "HISS": -0.1, "HSE06, relaxed": 1.7}, "range_in_decades": 2.4}}, "notes": ["At the end, relaxing in HSE06 led to another structure, with a move of 0.7 Å, so that has no value.", "In HISS there is little or no barrier back, so the end wouldn't last."]}]}, {"charge": "0", "start": {"vacant_O_site_in_the_perfect_film": {"its_metals_(and_how_many_O_each_has)": "Sn at 1.99 Å (5 O), In at 2.10 Å (6 O), In at 2.43 Å (5 O)", "Bader_charge_e": -1.28, "electron's_potential_energy_over_the_mean_at_O_eV": 0.3}, "trapped_electrons": {"of_the_highest_filled_level": "Sn with 4 O has 21% (and gains 0.74 e), In with 5 O has 12% (and gains 0.31 e)", "closest_of_those_metals": "Sn–In at 3.05 Å, against 3.39 in the perfect film"}}, "search": "13 relaxations at neighbouring places, 13 NEBs and 18 saddles", "ionising": "It can give electrons to the conduction band. In r²SCAN the lowest such way found has its top 0.20 eV over the start. That is only an upper bound, and has no rate, since the band lies well over its true edge at this k-point.", "hops": "None with a converged saddle and its electrons trapped all the way was found within about 3.5 eV, which doesn't show that there is none.", "notes": ["The search went on past any minimum in which its electrons stayed on the same two metals, or in the same lone pair of a Sn, Sb or Ge, and counted that as its own site."]}], "note_on_the_runs": "A run of rough relaxations has up to four, with the time of all and the steps of the longest.", "run_times": ["rough r²SCAN relaxations of a search, in our DFT code, 7 runs (154 atoms): 59 to 1,041 s each on 4 vCPUs (AMD EPYC, AMD EPYC 9755, Intel Xeon).", "rough r²SCAN bands, with their saddles and descents, in our DFT code, 38 runs (154 atoms): 130 to 3,993 s each on 4 vCPUs (AMD EPYC, AMD EPYC 9755, Intel Xeon).", "r²SCAN saddle search and single point, in our DFT code, 4 runs (154 atoms): 243 to 432 s each on 8 vCPUs (AMD EPYC, AMD EPYC 9755, Intel Xeon).", "single points in HSE06, DD-PBE0, HISS, with the search for lower states, in our DFT code, 6 runs (154 atoms): 35 to 49 s each on one H100.", "HSE06 saddle search and single point, in our DFT code, 3 runs (154 atoms): 27 to 42 s each on one H100.", "r²SCAN relaxation and single point, in our DFT code, 3 runs (154 atoms): 201 to 432 s each on 8 vCPUs (AMD EPYC 9755, Intel Xeon).", "HSE06 relaxation and single point, in our DFT code, 3 runs (154 atoms): 21 to 31 s each on one H100.", "the whole cell's rough r²SCAN force constants, by finite differences, in our DFT code, 4 runs (154 atoms): 142 to 166 s each on one H100."]}